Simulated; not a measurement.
{"series": "Ordered monolayers: R = butyl; diamond(111), with one H on each top C atom; 4.56 molecules per nm²", "what_changes": "the head", "about": "These values are gathered from the members' own records, and the series may have further members that aren't given here. A pair of members is compared in the methods that have both. The methods disagree on it if two put it in opposite orders, each by more than any stated margin, and it's otherwise too close to tell if one is within that margin. Signs are counted likewise. A percentage is null where the mean size is within the margin. Agreement between methods doesn't show that they're right.", "quantities": [{"quantity": "the energy of the equation, per molecule, in eV", "methods_and_checks": ["Plane-wave PAW DFT in VASP 6.6.1, at 0 K with no vibrations. rev-vdW-DF2 relaxed the structures, and r²SCAN+rVV10, optB88-vdW and BEEF-vdW are single points on those. These calculations missed our marks against measured monolayers, as their changes of work function are off by 69 to 87%, mostly too negative, and their energies are unchecked. A second, harder search of 55 random layers found a packing over 0.1 eV lower for 3 of them, by up to 0.3 eV (16%). It moved their changes of work function, which depend strongly on the packing, by about 0.14 eV (12%) on average, and by up to 1.6 eV."], "members": [{"member": "C–H* + R–CH=CH₂ → C–CH₂CH₂R*", "rev-vdW-DF2": -0.66, "r²SCAN+rVV10": -0.71, "optB88-vdW": -0.77, "BEEF-vdW": -0.27}, {"member": "C–H* + R–C≡CH → C–CH=CHR*", "rev-vdW-DF2": -1.52, "r²SCAN+rVV10": -1.58, "optB88-vdW": -1.64, "BEEF-vdW": -1.16}], "agreement": {"margin": 0.1, "all methods": {"on_each_member's_sign": {"agree": 2, "disagree": 0}, "on_each_pair's_order": {"agree": 1, "disagree": 0}}, "r²SCAN+rVV10 against rev-vdW-DF2": {"on_each_member's_sign": {"agree": 2, "disagree": 0}, "on_each_pair's_order": {"agree": 1, "disagree": 0}, "mean_difference": -0.055, "mean_absolute_difference_as_percent_of_the_mean_size": 5.0, "mean_absolute_difference_in_changes_between_members_as_percent_of_their_mean_size": 1.2}, "optB88-vdW against rev-vdW-DF2": {"on_each_member's_sign": {"agree": 2, "disagree": 0}, "on_each_pair's_order": {"agree": 1, "disagree": 0}, "mean_difference": -0.115, "mean_absolute_difference_as_percent_of_the_mean_size": 10.6, "mean_absolute_difference_in_changes_between_members_as_percent_of_their_mean_size": 1.2}, "BEEF-vdW against rev-vdW-DF2": {"on_each_member's_sign": {"agree": 2, "disagree": 0}, "on_each_pair's_order": {"agree": 1, "disagree": 0}, "mean_difference": 0.375, "mean_absolute_difference_as_percent_of_the_mean_size": 34.4, "mean_absolute_difference_in_changes_between_members_as_percent_of_their_mean_size": 3.5}}}, {"quantity": "the change of work function, in eV", "methods_and_checks": ["Plane-wave PAW DFT in VASP 6.6.1, at 0 K with no vibrations. rev-vdW-DF2 relaxed the structures, and r²SCAN+rVV10, optB88-vdW and BEEF-vdW are single points on those. These calculations missed our marks against measured monolayers, as their changes of work function are off by 69 to 87%, mostly too negative, and their energies are unchecked. A second, harder search of 55 random layers found a packing over 0.1 eV lower for 3 of them, by up to 0.3 eV (16%). It moved their changes of work function, which depend strongly on the packing, by about 0.14 eV (12%) on average, and by up to 1.6 eV."], "members": [{"member": "C–H* + R–CH=CH₂ → C–CH₂CH₂R*", "rev-vdW-DF2": -0.44, "r²SCAN+rVV10": -0.39, "optB88-vdW": -0.41, "BEEF-vdW": -0.41}, {"member": "C–H* + R–C≡CH → C–CH=CHR*", "rev-vdW-DF2": -0.5, "r²SCAN+rVV10": -0.45, "optB88-vdW": -0.47, "BEEF-vdW": -0.47}], "agreement": {"margin": 0.3, "all methods": {"on_each_member's_sign": {"agree": 2, "disagree": 0}, "on_each_pair's_order": {"agree": 0, "disagree": 0, "too_close_to_tell": 1}}, "r²SCAN+rVV10 against rev-vdW-DF2": {"on_each_member's_sign": {"agree": 2, "disagree": 0}, "on_each_pair's_order": {"agree": 0, "disagree": 0, "too_close_to_tell": 1}, "mean_difference": 0.05, "mean_absolute_difference_as_percent_of_the_mean_size": 10.6, "mean_absolute_difference_in_changes_between_members_as_percent_of_their_mean_size": null}, "optB88-vdW against rev-vdW-DF2": {"on_each_member's_sign": {"agree": 2, "disagree": 0}, "on_each_pair's_order": {"agree": 0, "disagree": 0, "too_close_to_tell": 1}, "mean_difference": 0.03, "mean_absolute_difference_as_percent_of_the_mean_size": 6.4, "mean_absolute_difference_in_changes_between_members_as_percent_of_their_mean_size": null}, "BEEF-vdW against rev-vdW-DF2": {"on_each_member's_sign": {"agree": 2, "disagree": 0}, "on_each_pair's_order": {"agree": 0, "disagree": 0, "too_close_to_tell": 1}, "mean_difference": 0.03, "mean_absolute_difference_as_percent_of_the_mean_size": 6.4, "mean_absolute_difference_in_changes_between_members_as_percent_of_their_mean_size": null}}}]}